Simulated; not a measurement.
{"material": "P3₁21 Te(10-10) on I4mm Pb₂ZrTiO₆(110) [perovskite (100)]", "family": "junctions of semiconductors and insulators", "design": {"substrate": "Pb2ZrTiO6", "film": "Te", "fit": 1}, "method": "One abrupt interface between two stoichiometric slabs in vacuum, at 0 K, with the film strained to the substrate. Indices are on the axes of each space group's standard setting. Each crystal was relaxed beforehand in r²SCAN+rVV10 in VASP. The learned potential PET-MAD ranked its faces and endings, and with D3 chose the arrangement, and but for magnetic metals and some other magnets set the film's thinning and inner displacements and each slab's far face, which DFT holds as they are. r²SCAN+rVV10 in our DFT code (PAW, 480 eV, dipole correction) relaxed up to 6 Å on each side of the interface, and the same atoms of each slab alone, for up to three pairs of endings. The values are those of the pair with the highest work of separation less the cost of its two cuts, which is the potential's less what the bare slabs gain in DFT. Band edges are those of the unstrained bulk crystals in HSE06, plus any spin–orbit shift, lined up by the atoms' potentials in each slab's middle, and followed to the interface along any field there. The spin–orbit shifts of Pb₂ZrTiO₆ and Te are HSE06's own, on that build. They're how far the whole zone's edges move, against the mean potential, when the coupling is turned on. A bare slab's levels follow its field only until a band edge reaches the Fermi level, but the dipole follows it all the way, as the joined cell's levels do.", "check_against_measurements": {"summary": "The valence offsets were compared with published measurements on 103 pairs, whatever face was measured, and the conduction offsets on 40, many of them derived from measured gaps. They were 0.91 and 0.93 eV off (root mean square). Half of the valence offsets were within 0.38 eV, but 19 missed by over 1 eV, and the worst by 3.9 eV. Sorted afterwards, those with a face that is said to be made neutral by a partly filled plane, or with a warning of a field, did no better than predicting no change, and those with a gap of over 6 eV were about 1.2 eV off. The work and the dipole are unchecked. About a fifth of the library was added after this comparison: most of its magnets, ordered alloys and semimetals, every crystal of over 24 atoms, and those with Pr, Nd or a noble gas.", "properties": {"valence offset": {"bar": "missed, with a mean error in a change of 0.92 eV, against a bar of 0.35 and 1.76 for predicting no change", "least_change_taken_as_resolved": "0.95 eV"}, "conduction offset": {"bar": "missed, with a mean error in a change of 0.70 eV, against a bar of 0.35 and 1.42 for predicting no change", "least_change_taken_as_resolved": "0.95 eV"}}}, "known_limit": "Our DFT code often warns that a k-mesh, which is shifted off Γ, lacks the crystal's symmetry. For 107 bulk crystals with that warning, the HSE06 gaps were within 0.1 eV of VASP's. Its effect on the slabs is untested.", "warnings": ["Pb₂ZrTiO₆ is a small ordered cell, which stands for a crystal whose mixed atoms are usually disordered. Its gap and band edges may differ from a random one's by a few tenths of an eV.", "Nothing tests how far the two crystals would react in time, or whether this interface could be grown. Other faces, endings or oxygen contents can give very different values."], "caution": "Some of these results are doubtful; see the notes after them.", "substrate": {"formula": "Pb2ZrTiO6", "space_group": "I4mm", "lattice_lengths_A": [5.683, 5.683, 8.287], "face": "(110)", "cells_in_the_ending": 1, "outer_planes_before_relaxing": "ZrTiO₄, Pb₂O₂ at 2.0 Å", "on_the_relaxed_bare_face": "each element's outermost atom lies at a depth of 0.0 Å for O, 0.2 Å for Zr, 0.3 Å for Ti and 1.7 Å for Pb", "hse06_gap_eV": 3.11, "r2scan_rvv10_gap_without_spin_orbit_coupling_eV": 2.58, "spin_orbit_coupling_included": true, "bare_ionisation_energy_eV": 5.91, "bare_electron_affinity_eV": 2.8}, "film": {"formula": "Te", "space_group": "P3_121", "lattice_lengths_A": [4.467, 4.467, 5.95], "face": "(10-10)", "cells_in_the_ending": 1, "outer_planes_before_relaxing": "Te, Te at 1.0 Å, Te at 2.1 Å", "note": "The lattice lengths are the unstrained crystal's, and the bare levels the strained film's.", "hse06_gap_eV": 0.36, "r2scan_rvv10_gap_without_spin_orbit_coupling_eV": 0.34, "spin_orbit_coupling_included": true, "bare_ionisation_energy_eV": null, "bare_electron_affinity_eV": null}, "fit": "4 cells of Te(10-10) on 3 of Pb₂ZrTiO₆(110), with [0001] along [1-11], in 99.9 Å² and 222 atoms; the film is strained by −1.6% and −4.5% in the plane and +4.5% along its normal", "values": {"valence_offset_eV": 1.28, "conduction_offset_eV": -1.47, "work_of_separation_J_per_m2": 0.44, "shortest_distance_across_A": 2.81, "interface_dipole_eV": 0.08, "alignment": "straddling (type I), with the lower conduction edge in Te and the higher valence edge in Te"}, "standard_errors": {}, "definitions": {"valence_offset_eV": "The film's valence edge less the substrate's.", "conduction_offset_eV": "The film's conduction edge less the substrate's.", "work_of_separation_J_per_m2": "The energy to part the interface into two relaxed slabs, with the film still strained.", "shortest_distance_across_A": "The shortest distance between an atom of the substrate and one of the film.", "interface_dipole_eV": "How far joining raises the film's levels against the substrate's, from where a common vacuum level puts them."}, "search": ["the learned potential PET-MAD, with D3's dispersion, relaxed 32 placings of 2 pairs of endings, and has a work of separation of 0.47 J/m² for this one", "Pb₂ZrTiO₆ ends, before relaxing and in one cell of its face, in ZrTiO₄, Pb₂O₂ at 2.0 Å", "Te ends, before relaxing and in one cell of its face, in Te, Te at 1.0 Å, Te at 2.1 Å", "Pb₂ZrTiO₆'s indices are on its ordered cell's axes, and its (110) is the (100) face of its parent perovskite", "Te is chiral, and the search may have laid it in either hand"], "other_endings": ["in the same DFT with Pb₂ZrTiO₆ ending in Pb₂O₂, ZrTiO₄ at 2.1 Å, which ranks 0.13 J/m² behind: valence offset +1.21 eV, conduction offset −1.54 eV, dipole +0.33 eV and work of separation 0.32 J/m², with a bare ionisation energy of 5.60 eV for Pb₂ZrTiO₆ and Te–O nearest across (its joined cell's furthest atom, of O, moved 0.55 Å)"], "bonding": "shortest distance across 2.81 Å (Te–O, the film's atom first); contacts within 1.17 times their covalent radii and 0.7 Å of both atoms' shortest: Te–Zr 4.0 per nm² at 3.12–3.65 Å", "structure": {"cell_A": [[5.772, 0.0, 0.0], [-0.53, 17.308, 0.0], [0.0, 0.0, 57.6]], "symbols": "O Pb Pb O Zr Ti O O O O O Pb Pb O Zr Ti O O O O O Pb Pb O Zr Ti O O O O O Pb Pb O Zr Ti O O O O O Pb Pb O Zr Ti O O O O O Pb Pb O Zr Ti O O O O O Pb Pb O Zr Ti O O O O O Pb Pb O Zr Ti O O O O O Pb Pb O Zr Ti O O O O O Pb Pb O Zr Ti O O O O O Pb Pb O Zr Ti O O O O O Pb Pb O Zr Ti O O O O O Pb Pb O Zr Ti O O O O O Pb Pb O Zr Ti O O O O O Pb Pb O Zr Ti O O O O Te Te Te Te Te Te Te Te Te Te Te Te Te Te Te Te Te Te Te Te Te Te Te Te Te Te Te Te Te Te Te Te Te Te Te Te Te Te Te Te Te Te Te Te Te Te Te Te Te Te Te Te Te Te Te Te Te Te Te Te Te Te Te Te Te Te Te Te Te Te Te Te", "substrate_atoms": 150, "positions_from_the_learned_potential_A": [[4.8, 1.56, 7.1], [4.1, 3.86, 7.2], [1.29, 1.42, 7.13], [1.71, 3.7, 7.23], [4.5, 1.13, 9.1], [1.47, 4.09, 9.05], [3.43, 2.86, 9.15], [-0.03, 5.16, 8.99], [2.82, 5.53, 9.02], [0.63, 2.26, 9.2], [1.75, 3.92, 11.06], [1.43, 1.33, 11.21], [4.19, 4.09, 11.16], [4.72, 1.11, 11.18], [1.51, 4.14, 13.14], [4.49, 1.24, 13.14], [0.11, 5.5, 13.14], [3.18, 2.52, 13.14], [0.28, 2.45, 13.14], [3.16, 5.42, 13.14], [4.69, 1.05, 15.09], [4.25, 4.28, 15.15], [1.45, 1.39, 15.15], [1.72, 3.93, 15.21], [4.48, 1.25, 17.16], [1.52, 4.12, 17.16], [3.08, 2.61, 17.16], [0.2, 5.4, 17.16], [3.07, 5.33, 17.16], [0.36, 2.53, 17.16], [1.72, 3.93, 19.11], [1.45, 1.39, 19.17], [4.25, 4.28, 19.17], [4.69, 1.05, 19.23], [1.54, 4.09, 21.18], [4.51, 1.28, 21.18], [0.17, 5.52, 21.23], [3.19, 2.52, 21.16], [0.27, 2.44, 21.13], [3.14, 5.45, 21.11], [4.61, 1.02, 23.17], [4.35, 4.1, 23.61], [1.64, 1.35, 23.54], [1.7, 4.05, 23.24], [4.55, 1.11, 25.19], [1.51, 4.21, 25.06], [3.13, 2.58, 25.04], [0.17, 5.42, 25.12], [3.02, 5.37, 25.23], [0.33, 2.63, 25.11], [4.62, 7.33, 7.1], [3.92, 9.63, 7.2], [1.12, 7.19, 7.13], [1.54, 9.47, 7.23], [4.32, 6.9, 9.1], [1.3, 9.86, 9.05], [3.26, 8.63, 9.15], [-0.21, 10.93, 8.99], [2.64, 11.3, 9.02], [0.45, 8.03, 9.2], [1.57, 9.69, 11.06], [1.26, 7.1, 11.21], [4.01, 9.86, 11.16], [4.54, 6.88, 11.18], [1.33, 9.91, 13.14], [4.32, 7.01, 13.14], [-0.07, 11.27, 13.14], [3.0, 8.28, 13.14], [0.1, 8.22, 13.14], [2.98, 11.19, 13.14], [4.51, 6.82, 15.09], [4.07, 10.05, 15.15], [1.27, 7.16, 15.15], [1.54, 9.7, 15.21], [4.31, 7.02, 17.16], [1.34, 9.89, 17.16], [2.9, 8.38, 17.16], [0.03, 11.17, 17.16], [2.9, 11.1, 17.16], [0.18, 8.3, 17.16], [1.54, 9.7, 19.11], [1.27, 7.16, 19.17], [4.07, 10.05, 19.17], [4.51, 6.82, 19.23], [1.34, 9.92, 21.15], [4.25, 7.0, 21.16], [-0.13, 11.22, 21.22], [2.97, 8.27, 21.11], [0.11, 8.2, 21.13], [2.94, 11.23, 21.16], [4.46, 6.95, 23.16], [4.24, 10.16, 23.32], [1.16, 6.99, 22.98], [1.46, 9.6, 23.2], [4.25, 7.11, 25.16], [1.39, 9.72, 24.99], [2.85, 8.48, 25.31], [0.03, 11.19, 25.02], [2.77, 11.22, 25.02], [0.06, 8.43, 25.27], [4.45, 13.1, 7.1], [3.75, 15.4, 7.2], [0.94, 12.96, 7.13], [1.36, 15.24, 7.23], [4.14, 12.67, 9.1], [1.12, 15.63, 9.05], [3.08, 14.4, 9.15], [-0.38, 16.7, 8.99], [2.46, 17.07, 9.02], [0.27, 13.8, 9.2], [1.39, 15.45, 11.06], [1.08, 12.87, 11.21], [3.83, 15.63, 11.16], [4.37, 12.65, 11.18], [1.15, 15.67, 13.14], [4.14, 12.78, 13.14], [-0.25, 17.03, 13.14], [2.82, 14.05, 13.14], [-0.08, 13.99, 13.14], [2.8, 16.96, 13.14], [4.34, 12.59, 15.09], [3.89, 15.82, 15.15], [1.09, 12.93, 15.15], [1.36, 15.47, 15.21], [4.13, 12.79, 17.16], [1.17, 15.66, 17.16], [2.73, 14.15, 17.16], [-0.15, 16.94, 17.16], [2.72, 16.87, 17.16], [0.0, 14.07, 17.16], [1.36, 15.47, 19.11], [1.09, 12.93, 19.17], [3.89, 15.82, 19.17], [4.34, 12.59, 19.23], [1.18, 15.62, 21.16], [4.16, 12.8, 21.2], [-0.3, 16.93, 21.22], [2.9, 14.12, 21.16], [-0.08, 13.98, 21.12], [2.8, 16.96, 21.15], [4.26, 12.69, 23.19], [4.07, 15.82, 22.98], [1.26, 12.74, 23.63], [1.37, 15.58, 23.25], [4.14, 12.85, 25.21], [1.24, 15.67, 25.03], [2.67, 14.16, 25.26], [-0.11, 16.99, 25.15], [2.64, 16.94, 25.31], [-0.02, 14.16, 25.23], [3.42, 13.61, 50.5], [1.4, 15.3, 49.52], [5.27, 13.45, 48.39], [3.07, 15.45, 46.35], [1.17, 12.8, 45.3], [4.92, 15.31, 44.22], [3.07, 13.2, 42.29], [1.1, 14.96, 41.25], [4.98, 13.15, 40.18], [3.0, 15.36, 38.25], [1.17, 12.8, 37.21], [4.92, 15.31, 36.13], [3.07, 13.2, 34.21], [1.1, 14.96, 33.17], [4.97, 13.09, 32.12], [2.8, 15.12, 30.13], [0.92, 12.72, 28.84], [4.59, 15.16, 27.99], [3.55, 9.28, 50.5], [1.53, 10.98, 49.52], [5.4, 9.12, 48.39], [3.2, 11.12, 46.35], [1.3, 8.47, 45.3], [5.05, 10.98, 44.22], [3.2, 8.87, 42.29], [1.23, 10.63, 41.25], [5.12, 8.82, 40.18], [3.13, 11.03, 38.25], [1.3, 8.47, 37.21], [5.05, 10.98, 36.13], [3.2, 8.87, 34.21], [1.23, 10.63, 33.17], [5.09, 8.82, 32.11], [2.9, 10.93, 29.85], [1.04, 8.4, 28.85], [4.73, 10.99, 27.71], [3.68, 4.95, 50.5], [1.67, 6.65, 49.52], [5.53, 4.8, 48.39], [3.34, 6.8, 46.35], [1.43, 4.14, 45.3], [5.18, 6.66, 44.22], [3.33, 4.54, 42.29], [1.37, 6.31, 41.25], [5.25, 4.49, 40.18], [3.26, 6.7, 38.25], [1.43, 4.14, 37.21], [5.18, 6.66, 36.13], [3.33, 4.54, 34.21], [1.37, 6.31, 33.17], [5.2, 4.51, 32.07], [2.92, 6.65, 30.02], [1.25, 3.92, 28.85], [4.92, 6.4, 28.07], [3.81, 0.63, 50.5], [1.8, 2.32, 49.52], [5.67, 0.47, 48.39], [3.47, 2.47, 46.35], [1.04, 17.12, 45.3], [5.31, 2.33, 44.22], [3.46, 0.21, 42.29], [1.5, 1.98, 41.25], [5.38, 0.17, 40.18], [3.4, 2.38, 38.25], [1.04, 17.12, 37.21], [5.31, 2.33, 36.13], [3.46, 0.21, 34.21], [1.5, 1.98, 33.17], [5.35, 0.13, 32.09], [3.15, 2.2, 30.12], [0.84, 16.85, 29.02], [5.1, 1.94, 28.15]], "relaxed_positions_A": [[4.8, 1.56, 7.1], [4.1, 3.86, 7.2], [1.29, 1.42, 7.13], [1.71, 3.7, 7.23], [4.5, 1.13, 9.1], [1.47, 4.09, 9.05], [3.43, 2.86, 9.15], [-0.03, 5.16, 8.99], [2.82, 5.53, 9.02], [0.63, 2.26, 9.2], [1.75, 3.92, 11.06], [1.43, 1.33, 11.21], [4.19, 4.09, 11.16], [4.72, 1.11, 11.18], [1.51, 4.14, 13.14], [4.49, 1.24, 13.14], [0.11, 5.5, 13.14], [3.18, 2.52, 13.14], [0.28, 2.45, 13.14], [3.16, 5.42, 13.14], [4.69, 1.05, 15.09], [4.25, 4.28, 15.15], [1.45, 1.39, 15.15], [1.72, 3.93, 15.21], [4.48, 1.25, 17.16], [1.52, 4.12, 17.16], [3.08, 2.61, 17.16], [0.2, 5.4, 17.16], [3.07, 5.33, 17.16], [0.36, 2.53, 17.16], [1.72, 3.93, 19.11], [1.45, 1.39, 19.17], [4.25, 4.28, 19.17], [4.69, 1.05, 19.23], [1.54, 4.09, 21.17], [4.51, 1.28, 21.17], [0.18, 5.53, 21.24], [3.18, 2.52, 21.17], [0.26, 2.45, 21.13], [3.14, 5.45, 21.12], [4.62, 1.03, 23.17], [4.36, 4.12, 23.61], [1.66, 1.34, 23.56], [1.69, 4.06, 23.26], [4.57, 1.1, 25.15], [1.53, 4.21, 25.06], [3.14, 2.59, 25.06], [0.18, 5.41, 25.16], [3.04, 5.38, 25.27], [0.35, 2.61, 25.16], [4.62, 7.33, 7.1], [3.92, 9.63, 7.2], [1.12, 7.19, 7.13], [1.54, 9.47, 7.23], [4.32, 6.9, 9.1], [1.3, 9.86, 9.05], [3.26, 8.63, 9.15], [-0.21, 10.93, 8.99], [2.64, 11.3, 9.02], [0.45, 8.03, 9.2], [1.57, 9.69, 11.06], [1.26, 7.1, 11.21], [4.01, 9.86, 11.16], [4.54, 6.88, 11.18], [1.33, 9.91, 13.14], [4.32, 7.01, 13.14], [-0.07, 11.27, 13.14], [3.0, 8.28, 13.14], [0.1, 8.22, 13.14], [2.98, 11.19, 13.14], [4.51, 6.82, 15.09], [4.07, 10.05, 15.15], [1.27, 7.16, 15.15], [1.54, 9.7, 15.21], [4.31, 7.02, 17.16], [1.34, 9.89, 17.16], [2.9, 8.38, 17.16], [0.03, 11.17, 17.16], [2.9, 11.1, 17.16], [0.18, 8.3, 17.16], [1.54, 9.7, 19.11], [1.27, 7.16, 19.17], [4.07, 10.05, 19.17], [4.51, 6.82, 19.23], [1.34, 9.93, 21.14], [4.26, 7.0, 21.15], [-0.11, 11.24, 21.24], [2.97, 8.27, 21.14], [0.1, 8.21, 21.14], [2.95, 11.22, 21.19], [4.47, 6.94, 23.17], [4.21, 10.15, 23.29], [1.18, 6.99, 22.97], [1.44, 9.62, 23.22], [4.25, 7.11, 25.14], [1.38, 9.73, 25.01], [2.86, 8.49, 25.32], [0.03, 11.19, 25.07], [2.77, 11.22, 25.03], [0.07, 8.42, 25.3], [4.45, 13.1, 7.1], [3.75, 15.4, 7.2], [0.94, 12.96, 7.13], [1.36, 15.24, 7.23], [4.14, 12.67, 9.1], [1.12, 15.63, 9.05], [3.08, 14.4, 9.15], [-0.38, 16.7, 8.99], [2.46, 17.07, 9.02], [0.27, 13.8, 9.2], [1.39, 15.45, 11.06], [1.08, 12.87, 11.21], [3.83, 15.63, 11.16], [4.37, 12.65, 11.18], [1.15, 15.67, 13.14], [4.14, 12.78, 13.14], [-0.25, 17.03, 13.14], [2.82, 14.05, 13.14], [-0.08, 13.99, 13.14], [2.8, 16.96, 13.14], [4.34, 12.59, 15.09], [3.89, 15.82, 15.15], [1.09, 12.93, 15.15], [1.36, 15.47, 15.21], [4.13, 12.79, 17.16], [1.17, 15.66, 17.16], [2.73, 14.15, 17.16], [-0.15, 16.94, 17.16], [2.72, 16.87, 17.16], [0.0, 14.07, 17.16], [1.36, 15.47, 19.11], [1.09, 12.93, 19.17], [3.89, 15.82, 19.17], [4.34, 12.59, 19.23], [1.18, 15.64, 21.15], [4.16, 12.8, 21.18], [-0.29, 16.94, 21.23], [2.89, 14.11, 21.17], [-0.09, 14.0, 21.13], [2.8, 16.96, 21.16], [4.28, 12.68, 23.19], [4.08, 15.82, 22.96], [1.22, 12.74, 23.62], [1.36, 15.55, 23.25], [4.12, 12.85, 25.18], [1.24, 15.66, 25.03], [2.67, 14.17, 25.29], [-0.12, 16.98, 25.16], [2.62, 16.96, 25.29], [-0.03, 14.15, 25.25], [3.33, 13.56, 50.37], [1.31, 15.26, 49.4], [5.18, 13.41, 48.27], [2.98, 15.4, 46.22], [1.08, 12.75, 45.17], [4.83, 15.26, 44.09], [2.98, 13.15, 42.17], [1.01, 14.91, 41.13], [4.89, 13.1, 40.05], [2.91, 15.31, 38.12], [1.08, 12.75, 37.08], [4.83, 15.26, 36.01], [2.98, 13.15, 34.08], [1.01, 14.91, 33.04], [4.87, 13.06, 31.98], [2.78, 15.13, 30.05], [0.91, 12.68, 28.81], [4.56, 15.23, 27.91], [3.46, 9.24, 50.37], [1.45, 10.93, 49.4], [5.31, 9.08, 48.27], [3.11, 11.08, 46.22], [1.21, 8.42, 45.17], [4.96, 10.94, 44.09], [3.11, 8.82, 42.17], [1.15, 10.59, 41.13], [5.03, 8.77, 40.05], [3.04, 10.99, 38.12], [1.21, 8.42, 37.08], [4.96, 10.94, 36.01], [3.11, 8.82, 34.08], [1.15, 10.59, 33.04], [4.99, 8.78, 31.97], [2.9, 10.92, 29.81], [1.1, 8.35, 28.89], [4.74, 10.93, 27.66], [3.59, 4.91, 50.37], [1.58, 6.6, 49.4], [5.45, 4.75, 48.27], [3.25, 6.75, 46.22], [1.35, 4.1, 45.17], [5.09, 6.61, 44.09], [3.24, 4.49, 42.17], [1.28, 6.26, 41.13], [5.16, 4.45, 40.05], [3.18, 6.66, 38.12], [1.35, 4.1, 37.08], [5.09, 6.61, 36.01], [3.24, 4.49, 34.08], [1.28, 6.26, 33.04], [5.12, 4.44, 31.97], [3.0, 6.61, 30.04], [1.32, 3.96, 29.0], [4.98, 6.36, 28.08], [3.72, 0.58, 50.37], [1.71, 2.28, 49.4], [5.58, 0.42, 48.27], [3.38, 2.42, 46.22], [0.95, 17.08, 45.17], [5.23, 2.28, 44.09], [3.38, 0.17, 42.17], [1.41, 1.93, 41.13], [5.29, 0.12, 40.05], [3.31, 2.33, 38.12], [0.95, 17.08, 37.08], [5.23, 2.28, 36.01], [3.38, 0.17, 34.08], [1.41, 1.93, 33.04], [5.26, 0.07, 31.97], [3.21, 2.16, 30.14], [0.8, 16.89, 28.99], [5.1, 2.14, 28.12]], "largest_force_eV_per_A": 0.062}, "notes_on_the_results": {"warnings": ["The comparison with measurements had no search of the whole zone, and took every spin–orbit shift from r²SCAN, so it doesn't test how the edges of Pb₂ZrTiO₆ and Te are found here."], "why_null": "Values of bare_ionisation_energy_eV and bare_electron_affinity_eV that aren't known to be sound are left out."}, "run_times": ["structure search with the learned potential PET-MAD and D3 (222 atoms): 921 s on 16 vCPUs (AMD EPYC).", "r²SCAN+rVV10 potentials and edges of a bulk crystal in our DFT code, 2 runs (3 to 10 atoms): 4 to 7 s each on 16 vCPUs (AMD EPYC).", "HSE06 band edges of a bulk crystal in our DFT code, 2 runs (3 to 10 atoms): 7 to 39 s each on 16 vCPUs (AMD EPYC, Intel Xeon).", "r²SCAN+rVV10 relaxation of a slab in our DFT code, 7 runs (72 to 222 atoms): 245 to 4,492 s each on 16 vCPUs (Intel Xeon).", "r²SCAN+rVV10 single point of a slab in our DFT code, 5 runs (72 to 222 atoms): 105 to 2,582 s each on 16 vCPUs (AMD EPYC, Intel Xeon).", "HSE06 band edges of Pb₂ZrTiO₆, at listed points and over the zone, in our DFT code (10 atoms): 21 s on 16 vCPUs (AMD EPYC).", "HSE06 band edges of Pb₂ZrTiO₆ over the zone, without and with spin–orbit coupling, each started from r²SCAN, in our DFT code (10 atoms): 351 s on 16 vCPUs (Intel Xeon).", "HSE06 band edges of Te, at listed points and over the zone, in our DFT code (3 atoms): 18 s on 16 vCPUs (AMD EPYC).", "HSE06 band edges of Te over the zone, without and with spin–orbit coupling, each started from r²SCAN, in our DFT code (3 atoms): 130 s on 16 vCPUs (Intel Xeon)."]}